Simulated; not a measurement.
{"material": "Pnma CaSnO₃(001) on Pnma YScO₃(001)", "family": "junctions of semiconductors and insulators", "design": {"substrate": "YScO3", "film": "CaSnO3", "fit": 1}, "method": "One abrupt interface between two stoichiometric slabs in vacuum, at 0 K, with the film strained to the substrate. Indices are on the axes of each space group's standard setting. Each crystal was relaxed beforehand in r²SCAN+rVV10 in VASP. The learned potential PET-MAD ranked its faces and endings, and with D3 chose the arrangement, and but for magnetic metals and some other magnets set the film's thinning and inner displacements and each slab's far face, which DFT holds as they are. r²SCAN+rVV10 in our DFT code (PAW, 480 eV, dipole correction) relaxed up to 6 Å on each side of the interface, and the same atoms of each slab alone, for up to three pairs of endings. The values are those of the pair with the highest work of separation less the cost of its two cuts, which is the potential's less what the bare slabs gain in DFT. Band edges are those of the unstrained bulk crystals in HSE06, plus any spin–orbit shift from r²SCAN in VASP, lined up by the atoms' potentials in each slab's middle, and followed to the interface along any field there.", "check_against_measurements": {"summary": "The valence offsets were compared with published measurements on 103 pairs, whatever face was measured, and the conduction offsets on 40, many of them derived from measured gaps. They were 0.91 and 0.93 eV off (root mean square). Half of the valence offsets were within 0.38 eV, but 19 missed by over 1 eV, and the worst by 3.9 eV. Sorted afterwards, those with a face that is said to be made neutral by a partly filled plane, or with a warning of a field, did no better than predicting no change, and those with a gap of over 6 eV were about 1.2 eV off. The work and the dipole are unchecked. About a fifth of the library was added after this comparison: most of its magnets, ordered alloys and semimetals, every crystal of over 24 atoms, and those with Pr, Nd or a noble gas.", "properties": {"valence offset": {"bar": "missed, with a mean error in a change of 0.92 eV, against a bar of 0.35 and 1.76 for predicting no change", "least_change_taken_as_resolved": "0.95 eV"}, "conduction offset": {"bar": "missed, with a mean error in a change of 0.70 eV, against a bar of 0.35 and 1.42 for predicting no change", "least_change_taken_as_resolved": "0.95 eV"}}}, "warnings": ["Nothing tests how far the two crystals would react in time, or whether this interface could be grown. Other faces, endings or oxygen contents can give very different values."], "substrate": {"formula": "YScO3", "space_group": "Pnma", "lattice_lengths_A": [5.715, 7.888, 5.417], "face": "(001)", "cells_in_the_ending": 1, "outer_planes_before_relaxing": "O₂, O at 0.3 Å, Y₂Sc₂ at 1.0 Å, O at 1.7 Å", "on_the_relaxed_bare_face": "each element's outermost atom lies at a depth of 0.0 Å for O, 0.7 Å for Y and 0.8 Å for Sc", "hse06_gap_eV": 6.3, "r2scan_rvv10_gap_without_spin_orbit_coupling_eV": 5.03, "spin_orbit_coupling_included": true, "bare_ionisation_energy_eV": 6.72, "bare_electron_affinity_eV": 0.42}, "film": {"formula": "CaSnO3", "space_group": "Pnma", "lattice_lengths_A": [5.683, 7.885, 5.51], "face": "(001)", "cells_in_the_ending": 1, "outer_planes_before_relaxing": "O₂, O at 0.5 Å, Ca₂Sn₂ at 1.1 Å, O at 1.7 Å", "on_the_relaxed_bare_face": "each element's outermost atom lies at a depth of 0.0 Å for O, 0.5 Å for Ca and 0.9 Å for Sn", "note": "The lattice lengths are the unstrained crystal's, and the bare levels the strained film's.", "hse06_gap_eV": 4.21, "r2scan_rvv10_gap_without_spin_orbit_coupling_eV": 3.25, "spin_orbit_coupling_included": true, "bare_ionisation_energy_eV": 7.57, "bare_electron_affinity_eV": 3.36}, "fit": "1 cell of CaSnO₃(001) on 1 of YScO₃(001), with [100] along [100], in 45.1 Å² and 140 atoms; the film is strained by +0.6% and +0.0% in the plane and −0.2% along its normal", "values": {"valence_offset_eV": -0.69, "conduction_offset_eV": -2.79, "work_of_separation_J_per_m2": 3.43, "shortest_distance_across_A": 2.06, "interface_dipole_eV": 0.15, "alignment": "staggered (type II), with the lower conduction edge in CaSnO₃ and the higher valence edge in YScO₃"}, "standard_errors": {}, "definitions": {"valence_offset_eV": "The film's valence edge less the substrate's.", "conduction_offset_eV": "The film's conduction edge less the substrate's.", "work_of_separation_J_per_m2": "The energy to part the interface into two relaxed slabs, with the film still strained.", "shortest_distance_across_A": "The shortest distance between an atom of the substrate and one of the film.", "interface_dipole_eV": "How far joining raises the film's levels against the substrate's, from where a common vacuum level puts them."}, "search": ["the learned potential PET-MAD, with D3's dispersion, relaxed 32 placings, and has a work of separation of 3.54 J/m² for this one", "YScO₃ ends, before relaxing and in one cell of its face, in O₂, O at 0.3 Å, Y₂Sc₂ at 1.0 Å, O at 1.7 Å", "CaSnO₃ ends, before relaxing and in one cell of its face, in O₂, O at 0.5 Å, Ca₂Sn₂ at 1.1 Å, O at 1.7 Å"], "other_endings": [], "bonding": "shortest distance across 2.06 Å (Sn–O, the film's atom first); contacts within 1.17 times their covalent radii and 0.7 Å of both atoms' shortest: Sn–O 4.4 per nm² at 2.06 Å, O–Sc 4.4 per nm² at 2.07 Å, Ca–O 6.7 per nm² at 2.26–2.66 Å, O–Y 6.7 per nm² at 2.30–2.50 Å", "structure": {"cell_A": [[5.715, 0.0, 0.0], [0.0, 7.888, 0.0], [0.0, 0.0, 50.4]], "symbols": "O O O Y Sc Sc Y O O O O O O Y Sc Sc Y O O O O O O Y Sc Sc Y O O O O O O Y Sc Sc Y O O O O O O Y Sc Sc Y O O O O O O Y Sc Sc Y O O O O O O Y Sc Sc Y O O O O O O Ca Sn Sn Ca O O O O O O Ca Sn Sn Ca O O O O O O Ca Sn Sn Ca O O O O O O Ca Sn Sn Ca O O O O O O Ca Sn Sn Ca O O O O O O Ca Sn Sn Ca O O O O O O Ca Sn Sn Ca O O O", "substrate_atoms": 70, "positions_from_the_learned_potential_A": [[2.09, 3.76, 6.66], [2.09, 0.18, 6.66], [0.33, 5.92, 6.93], [3.08, 1.97, 7.4], [0.22, 7.85, 7.45], [0.22, 3.98, 7.45], [2.61, 5.92, 7.43], [5.35, 1.97, 7.7], [4.06, 4.49, 8.52], [4.07, 7.34, 8.52], [1.08, 4.36, 9.21], [1.09, 7.46, 9.21], [2.53, 1.97, 9.48], [5.36, 5.91, 9.99], [2.9, 7.87, 10.15], [2.9, 3.96, 10.15], [0.38, 1.97, 10.26], [3.2, 5.92, 10.85], [4.61, 3.38, 11.19], [4.61, 0.57, 11.19], [1.76, 3.41, 11.83], [1.76, 0.53, 11.83], [0.33, 5.92, 12.15], [3.22, 1.97, 12.75], [0.0, 0.0, 12.85], [0.0, 3.94, 12.85], [2.49, 5.92, 12.95], [5.39, 1.97, 13.55], [3.96, 4.48, 13.88], [3.96, 7.36, 13.88], [1.1, 4.48, 14.53], [1.1, 7.36, 14.53], [2.53, 1.97, 14.86], [5.35, 5.92, 15.46], [2.86, 0.0, 15.56], [2.86, 3.94, 15.56], [0.36, 1.97, 15.66], [3.18, 5.92, 16.26], [4.61, 3.41, 16.58], [4.61, 0.53, 16.58], [1.76, 3.41, 17.24], [1.76, 0.53, 17.24], [0.33, 5.92, 17.57], [3.22, 1.97, 18.17], [0.0, 0.0, 18.27], [0.0, 3.94, 18.27], [2.49, 5.92, 18.37], [5.39, 1.97, 18.97], [3.96, 4.48, 19.29], [3.96, 7.36, 19.29], [1.11, 4.49, 19.93], [1.1, 7.34, 19.93], [2.53, 1.97, 20.26], [5.35, 5.91, 20.88], [2.85, 7.89, 20.96], [2.85, 3.94, 20.96], [0.35, 1.97, 21.1], [3.16, 5.92, 21.66], [4.6, 3.44, 21.98], [4.6, 0.51, 21.98], [1.74, 3.41, 22.62], [1.73, 0.54, 22.61], [0.3, 5.92, 23.0], [3.23, 1.97, 23.54], [0.0, 0.02, 23.69], [0.0, 3.93, 23.69], [2.48, 5.91, 23.77], [5.39, 1.97, 24.27], [3.91, 4.38, 24.68], [3.91, 7.45, 24.68], [4.71, 0.07, 43.74], [4.71, 3.86, 43.74], [2.51, 5.91, 43.52], [0.09, 1.97, 43.0], [3.0, 4.02, 42.8], [3.0, 7.81, 42.8], [0.12, 5.92, 43.26], [2.47, 1.97, 42.74], [1.16, 7.53, 41.82], [1.16, 4.3, 41.82], [3.86, 7.54, 41.01], [3.86, 4.29, 41.01], [5.42, 1.97, 40.73], [2.49, 5.91, 40.13], [5.69, 3.94, 40.14], [5.69, 7.88, 40.14], [3.12, 1.97, 40.04], [0.2, 5.92, 39.57], [1.66, 0.44, 39.02], [1.66, 3.5, 39.01], [4.55, 0.42, 38.45], [4.55, 3.52, 38.45], [3.07, 5.92, 37.93], [0.3, 1.97, 37.44], [2.85, 3.94, 37.36], [2.85, 7.89, 37.36], [5.39, 5.91, 37.28], [2.62, 1.97, 36.8], [1.14, 7.46, 36.28], [1.14, 4.37, 36.28], [3.99, 7.46, 35.7], [3.99, 4.37, 35.7], [5.48, 1.97, 35.18], [2.53, 5.91, 34.7], [5.7, 3.94, 34.62], [5.7, 7.89, 34.62], [3.16, 1.97, 34.54], [0.21, 5.92, 34.05], [1.7, 0.43, 33.53], [1.7, 3.52, 33.53], [4.55, 0.42, 32.95], [4.55, 3.52, 32.95], [3.07, 5.92, 32.44], [0.3, 1.97, 31.95], [2.85, 3.94, 31.87], [2.85, 7.89, 31.87], [5.39, 5.91, 31.79], [2.62, 1.97, 31.3], [1.14, 7.46, 30.78], [1.14, 4.37, 30.78], [3.99, 7.47, 30.19], [3.99, 4.36, 30.19], [5.48, 1.97, 29.68], [2.53, 5.91, 29.24], [5.7, 3.94, 29.12], [5.7, 7.89, 29.12], [3.15, 1.97, 29.07], [0.23, 5.91, 28.55], [1.69, 0.45, 28.03], [1.69, 3.49, 28.04], [4.57, 0.42, 27.43], [4.57, 3.52, 27.44], [3.11, 5.92, 27.01], [0.3, 1.97, 26.46], [2.84, 3.96, 26.41], [2.84, 7.87, 26.4], [5.4, 5.92, 26.32], [2.63, 1.97, 25.74], [1.19, 7.38, 25.29], [1.19, 4.45, 25.29]], "relaxed_positions_A": [[2.09, 3.76, 6.66], [2.09, 0.18, 6.66], [0.33, 5.92, 6.93], [3.08, 1.97, 7.4], [0.22, 7.85, 7.45], [0.22, 3.98, 7.45], [2.61, 5.92, 7.43], [5.35, 1.97, 7.7], [4.06, 4.49, 8.52], [4.07, 7.34, 8.52], [1.08, 4.36, 9.21], [1.09, 7.46, 9.21], [2.53, 1.97, 9.48], [5.36, 5.91, 9.99], [2.9, 7.87, 10.15], [2.9, 3.96, 10.15], [0.38, 1.97, 10.26], [3.2, 5.92, 10.85], [4.61, 3.38, 11.19], [4.61, 0.57, 11.19], [1.76, 3.41, 11.83], [1.76, 0.53, 11.83], [0.33, 5.92, 12.15], [3.22, 1.97, 12.75], [0.0, 0.0, 12.85], [0.0, 3.94, 12.85], [2.49, 5.92, 12.95], [5.39, 1.97, 13.55], [3.96, 4.48, 13.88], [3.96, 7.36, 13.88], [1.1, 4.48, 14.53], [1.1, 7.36, 14.53], [2.53, 1.97, 14.86], [5.35, 5.92, 15.46], [2.86, 0.0, 15.56], [2.86, 3.94, 15.56], [0.36, 1.97, 15.66], [3.18, 5.92, 16.26], [4.61, 3.41, 16.58], [4.61, 0.53, 16.58], [1.76, 3.41, 17.24], [1.76, 0.53, 17.24], [0.33, 5.92, 17.57], [3.22, 1.97, 18.17], [0.0, 0.0, 18.27], [0.0, 3.94, 18.27], [2.49, 5.92, 18.37], [5.39, 1.97, 18.97], [3.96, 4.48, 19.29], [3.96, 7.36, 19.29], [1.1, 4.48, 19.94], [1.1, 7.35, 19.94], [2.53, 1.97, 20.27], [5.35, 5.91, 20.88], [2.85, 7.89, 20.96], [2.85, 3.94, 20.96], [0.36, 1.97, 21.09], [3.17, 5.92, 21.66], [4.6, 3.43, 21.99], [4.6, 0.52, 21.99], [1.74, 3.41, 22.63], [1.74, 0.53, 22.63], [0.3, 5.92, 23.01], [3.24, 1.97, 23.54], [0.01, 0.02, 23.69], [0.01, 3.92, 23.69], [2.48, 5.91, 23.76], [5.39, 1.97, 24.28], [3.91, 4.39, 24.7], [3.91, 7.44, 24.7], [4.72, 0.07, 43.74], [4.72, 3.87, 43.73], [2.51, 5.91, 43.52], [0.09, 1.97, 43.0], [3.0, 4.02, 42.8], [3.0, 7.81, 42.8], [0.13, 5.92, 43.26], [2.48, 1.97, 42.74], [1.16, 7.53, 41.82], [1.16, 4.3, 41.82], [3.87, 7.54, 41.0], [3.87, 4.29, 41.0], [5.43, 1.97, 40.73], [2.5, 5.92, 40.13], [5.7, 3.94, 40.14], [5.7, 7.89, 40.14], [3.12, 1.97, 40.03], [0.21, 5.92, 39.56], [1.66, 0.44, 39.01], [1.66, 3.5, 39.01], [4.56, 0.42, 38.45], [4.56, 3.52, 38.44], [3.07, 5.92, 37.93], [0.31, 1.97, 37.44], [2.85, 3.94, 37.36], [2.85, 7.89, 37.36], [5.39, 5.92, 37.28], [2.63, 1.97, 36.79], [1.14, 7.46, 36.28], [1.14, 4.37, 36.28], [4.0, 7.46, 35.69], [4.0, 4.37, 35.7], [5.49, 1.97, 35.18], [2.54, 5.92, 34.69], [5.71, 3.94, 34.61], [5.71, 7.89, 34.61], [3.16, 1.97, 34.53], [0.21, 5.92, 34.04], [1.7, 0.43, 33.53], [1.7, 3.52, 33.53], [4.56, 0.42, 32.95], [4.56, 3.52, 32.95], [3.07, 5.92, 32.43], [0.31, 1.97, 31.94], [2.85, 3.94, 31.86], [2.85, 7.89, 31.86], [5.39, 5.92, 31.78], [2.63, 1.97, 31.29], [1.14, 7.46, 30.78], [1.14, 4.37, 30.78], [4.0, 7.46, 30.2], [4.0, 4.37, 30.2], [5.48, 1.97, 29.7], [2.53, 5.92, 29.23], [5.7, 3.94, 29.12], [5.7, 7.89, 29.12], [3.17, 1.97, 29.05], [0.23, 5.91, 28.55], [1.7, 0.45, 28.05], [1.7, 3.49, 28.05], [4.56, 0.44, 27.45], [4.56, 3.51, 27.45], [3.12, 5.92, 27.02], [0.3, 1.97, 26.45], [2.84, 3.96, 26.41], [2.84, 7.87, 26.4], [5.39, 5.92, 26.3], [2.63, 1.97, 25.76], [1.18, 7.38, 25.31], [1.18, 4.45, 25.31]], "largest_force_eV_per_A": 0.021}, "run_times": ["structure search with the learned potential PET-MAD and D3 (140 atoms): 647 s on 16 vCPUs (AMD EPYC).", "r²SCAN+rVV10 potentials and edges of a bulk crystal in our DFT code, 2 runs (20 atoms): 6 to 13 s each on 16 vCPUs (AMD EPYC).", "HSE06 band edges of a bulk crystal in our DFT code, 2 runs (20 atoms): 8 to 14 s each on 60 vCPUs (AMD EPYC).", "r²SCAN+rVV10 relaxation of a slab in our DFT code, 3 runs (70 to 140 atoms): 37 to 420 s each on 16 vCPUs (AMD EPYC).", "r²SCAN+rVV10 single point of a slab in our DFT code, 3 runs (70 to 140 atoms): 50 to 182 s each on 16 vCPUs (AMD EPYC, Intel Xeon)."]}